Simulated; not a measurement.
{"material": "Fd-3m ZnRh₂O₄(110) on C2/m BaBiO₃(10-1)", "family": "junctions of semiconductors and insulators", "design": {"substrate": "BaBiO3", "film": "ZnRh2O4", "fit": 1}, "method": "One abrupt interface between two stoichiometric slabs in vacuum, at 0 K, with the film strained to the substrate. Indices are on the axes of each space group's standard setting. Each crystal was relaxed beforehand in r²SCAN+rVV10 in VASP. The learned potential PET-MAD ranked its faces and endings, and with D3 chose the arrangement, and but for magnetic metals and some other magnets set the film's thinning and inner displacements and each slab's far face, which DFT holds as they are. r²SCAN+rVV10 in our DFT code (PAW, 480 eV, dipole correction) relaxed up to 6 Å on each side of the interface, and the same atoms of each slab alone, for up to three pairs of endings. The values are those of the pair with the highest work of separation less the cost of its two cuts, which is the potential's less what the bare slabs gain in DFT. Band edges are those of the unstrained bulk crystals in HSE06, plus any spin–orbit shift from r²SCAN in VASP, lined up by the atoms' potentials in each slab's middle, and followed to the interface along any field there.", "check_against_measurements": {"summary": "The valence offsets were compared with published measurements on 103 pairs, whatever face was measured, and the conduction offsets on 40, many of them derived from measured gaps. They were 0.91 and 0.93 eV off (root mean square). Half of the valence offsets were within 0.38 eV, but 19 missed by over 1 eV, and the worst by 3.9 eV. Sorted afterwards, those with a face that is said to be made neutral by a partly filled plane, or with a warning of a field, did no better than predicting no change, and those with a gap of over 6 eV were about 1.2 eV off. The work and the dipole are unchecked. About a fifth of the library was added after this comparison: most of its magnets, ordered alloys and semimetals, every crystal of over 24 atoms, and those with Pr, Nd or a noble gas.", "properties": {"valence offset": {"bar": "missed, with a mean error in a change of 0.92 eV, against a bar of 0.35 and 1.76 for predicting no change", "least_change_taken_as_resolved": "0.95 eV"}, "conduction offset": {"bar": "missed, with a mean error in a change of 0.70 eV, against a bar of 0.35 and 1.42 for predicting no change", "least_change_taken_as_resolved": "0.95 eV"}}}, "known_limit": "Our DFT code often warns that a k-mesh, which is shifted off Γ, lacks the crystal's symmetry. For 107 bulk crystals with that warning, the HSE06 gaps were within 0.1 eV of VASP's. Its effect on the slabs is untested.", "warnings": ["Spin–orbit coupling may close or invert BaBiO₃'s gap, which these edges don't allow for, so they may be out by a few tenths of an eV.", "Nothing tests how far the two crystals would react in time, or whether this interface could be grown. Other faces, endings or oxygen contents can give very different values."], "caution": "Some of these results are doubtful; see the notes after them.", "substrate": {"formula": "BaBiO3", "space_group": "C2/m", "lattice_lengths_A": [10.615, 6.133, 6.196], "face": "(10-1)", "cells_in_the_ending": 1, "outer_planes_before_relaxing": "O₂, O at 1.2 Å, Ba₂Bi₂ at 1.6 Å, O at 2.1 Å (the cut goes through a plane of O₄, and leaves it partly filled, with O₂)", "on_the_relaxed_bare_face": "each element's outermost atom lies at a depth of 0.0 Å for O, 1.1 Å for Bi and 1.1 Å for Ba", "hse06_gap_eV": 0.59, "r2scan_rvv10_gap_without_spin_orbit_coupling_eV": 0.24, "spin_orbit_coupling_included": true, "bare_ionisation_energy_eV": 5.28, "bare_electron_affinity_eV": 4.69}, "film": {"formula": "ZnRh2O4", "space_group": "Fd-3m", "lattice_lengths_A": [8.506, 8.506, 8.506], "face": "(110)", "cells_in_the_ending": 1, "outer_planes_before_relaxing": "RhO₂, Zn₂Rh₂O₄ at 1.5 Å, Rh₂O₄ at 3.0 Å (the cut goes through a plane of Rh₂O₄, and leaves it partly filled, with RhO₂)", "on_the_relaxed_bare_face": "each element's outermost atom lies at a depth of 0.0 Å for Rh, 0.3 Å for O and 2.0 Å for Zn", "note": "The lattice lengths are the unstrained crystal's, and the bare levels the strained film's.", "hse06_gap_eV": 2.93, "r2scan_rvv10_gap_without_spin_orbit_coupling_eV": 1.38, "spin_orbit_coupling_included": true, "bare_ionisation_energy_eV": 6.27, "bare_electron_affinity_eV": 3.33}, "fit": "1 cell of ZnRh₂O₄(110) on 1 of BaBiO₃(10-1), with [1-10] along [010], in 53.1 Å² and 192 atoms; the film is strained by +2.0% and +1.8% in the plane and −1.7% along its normal", "values": {"valence_offset_eV": -0.67, "conduction_offset_eV": 1.67, "work_of_separation_J_per_m2": 2.3, "shortest_distance_across_A": 1.93, "interface_dipole_eV": 0.32, "alignment": "straddling (type I), with the lower conduction edge in BaBiO₃ and the higher valence edge in BaBiO₃"}, "standard_errors": {}, "definitions": {"valence_offset_eV": "The film's valence edge less the substrate's.", "conduction_offset_eV": "The film's conduction edge less the substrate's.", "work_of_separation_J_per_m2": "The energy to part the interface into two relaxed slabs, with the film still strained.", "shortest_distance_across_A": "The shortest distance between an atom of the substrate and one of the film.", "interface_dipole_eV": "How far joining raises the film's levels against the substrate's, from where a common vacuum level puts them."}, "search": ["the learned potential PET-MAD, with D3's dispersion, relaxed 112 placings of 6 pairs of endings, and has a work of separation of 2.44 J/m² for this one", "BaBiO₃ ends, before relaxing and in one cell of its face, in O₂, O at 1.2 Å, Ba₂Bi₂ at 1.6 Å, O at 2.1 Å (the cut goes through a plane of O₄, and leaves it partly filled, with O₂)", "ZnRh₂O₄ ends, before relaxing and in one cell of its face, in RhO₂, Zn₂Rh₂O₄ at 1.5 Å, Rh₂O₄ at 3.0 Å (the cut goes through a plane of Rh₂O₄, and leaves it partly filled, with RhO₂)"], "other_endings": ["in the same DFT with BaBiO₃ ending in another arrangement of the same planes, which ranks 0.15 J/m² behind: valence offset −0.76 eV, conduction offset +1.59 eV, dipole +0.32 eV and work of separation 2.08 J/m², with a bare ionisation energy of 5.19 eV for BaBiO₃ and Zn–O nearest across (its joined cell's furthest atom, of O, moved 2.62 Å; less sure, for a field in a slab, next to no gap in the joined cell, states deep in a bare slab's gap and a rearranged joined cell)", "in the same DFT with BaBiO₃ ending in another arrangement of the same planes and ZnRh₂O₄ ending in RhO₂, Zn₂Rh₂O₄ at 1.6 Å (the cut goes through a plane of Rh₂O₄, and leaves it partly filled, with RhO₂), which ranks 0.29 J/m² behind: valence offset −0.84 eV, conduction offset +1.50 eV, dipole +0.22 eV and work of separation 1.99 J/m², with a bare ionisation energy of 5.19 eV for BaBiO₃, a bare ionisation energy of 6.25 eV for ZnRh₂O₄ and Rh–O nearest across (its joined cell's furthest atom, of O, moved 1.75 Å; less sure, for a field in a slab, next to no gap in the joined cell, states deep in a bare slab's gap and a rearranged joined cell)"], "bonding": "shortest distance across 1.93 Å (Zn–O, the film's atom first); contacts within 1.17 times their covalent radii and 0.7 Å of both atoms' shortest: Zn–O 3.8 per nm² at 1.93–2.03 Å, Rh–O 3.8 per nm² at 1.98–2.03 Å, O–Bi 1.9 per nm² at 2.40 Å, O–Ba 5.7 per nm² at 2.68–3.02 Å", "structure": {"cell_A": [[6.133, 0.0, 0.0], [0.0, 8.656, 0.0], [0.0, 0.0, 61.44]], "symbols": "O O O Ba Bi Bi Ba O O O O O O Ba Bi Bi Ba O O O O O O Ba Bi Bi Ba O O O O O O Ba Bi Bi Ba O O O O O O Ba Bi Bi Ba O O O O O O Ba Bi Bi Ba O O O O O O Ba Bi Bi Ba O O O O O O Ba Bi Bi Ba O O O Rh O O Zn Zn Rh Rh O O O O O O Rh Rh O O Zn Zn Rh Rh O O O O O O Rh Rh O O Zn Zn Rh Rh O O O O O O Rh Rh O O Zn Zn Rh Rh O O O O O O Rh Rh O O Zn Zn Rh Rh O O O O O O Rh Rh O O Zn Zn Rh Rh O O O O O O Rh Rh O O Zn Zn Rh Rh O O O O O O Rh Rh O O Zn Zn Rh Rh O O O O O O Rh", "substrate_atoms": 80, "positions_from_the_learned_potential_A": [[4.74, 4.58, 6.63], [1.37, 4.57, 6.64], [3.08, 2.36, 7.82], [6.12, 6.39, 7.79], [3.06, 4.47, 7.72], [3.06, 0.15, 7.74], [6.12, 2.63, 7.73], [3.05, 6.54, 8.23], [1.52, 0.3, 9.12], [4.56, 0.29, 9.15], [1.55, 4.19, 9.45], [4.59, 4.2, 9.45], [0.0, 6.52, 10.46], [3.06, 2.28, 10.72], [6.13, 0.09, 10.82], [6.13, 4.45, 10.89], [3.07, 6.55, 10.87], [6.13, 2.38, 11.23], [4.65, 4.77, 12.33], [1.49, 4.77, 12.33], [4.55, 8.41, 12.47], [1.58, 8.41, 12.47], [3.07, 2.17, 13.5], [0.0, 6.59, 13.91], [3.07, 4.42, 13.95], [3.07, 0.09, 13.95], [0.0, 2.25, 13.99], [3.07, 6.67, 14.4], [1.58, 0.43, 15.43], [4.55, 0.43, 15.43], [1.49, 4.06, 15.57], [4.65, 4.06, 15.57], [0.0, 6.48, 16.6], [3.07, 2.24, 17.01], [0.0, 0.07, 17.05], [0.0, 4.4, 17.05], [3.07, 6.56, 17.09], [6.13, 2.32, 17.5], [4.65, 4.74, 18.53], [1.49, 4.74, 18.53], [4.55, 8.37, 18.66], [1.58, 8.37, 18.66], [3.07, 2.13, 19.69], [0.0, 6.55, 20.1], [3.07, 4.38, 20.15], [3.07, 0.05, 20.15], [0.0, 2.21, 20.19], [3.07, 6.63, 20.6], [1.58, 0.39, 21.63], [4.55, 0.39, 21.63], [1.49, 4.03, 21.76], [4.65, 4.03, 21.76], [0.0, 6.44, 22.79], [3.07, 2.21, 23.2], [0.0, 0.04, 23.24], [0.0, 4.36, 23.24], [3.07, 6.52, 23.28], [6.13, 2.28, 23.7], [4.65, 4.7, 24.72], [1.49, 4.7, 24.72], [4.55, 8.34, 24.86], [1.58, 8.34, 24.86], [2.97, 2.07, 26.07], [6.12, 6.53, 26.29], [3.1, 4.41, 26.36], [3.08, 8.62, 26.36], [0.14, 2.16, 26.32], [3.23, 6.58, 26.87], [1.62, 0.15, 27.97], [4.73, 0.39, 27.75], [1.69, 4.21, 28.14], [4.81, 3.9, 27.74], [5.87, 6.56, 29.07], [3.32, 2.21, 29.15], [6.06, 8.61, 29.4], [6.11, 4.4, 29.38], [3.17, 6.55, 29.99], [0.13, 2.07, 29.67], [4.36, 0.15, 30.72], [1.34, 8.59, 31.09], [4.3, 6.56, 54.81], [1.23, 8.48, 54.46], [4.3, 8.46, 54.57], [4.3, 2.74, 52.72], [1.24, 5.63, 52.9], [2.74, 8.61, 53.29], [5.87, 8.61, 53.29], [5.71, 6.5, 53.28], [5.93, 1.94, 53.14], [2.9, 6.5, 53.28], [2.67, 1.94, 53.15], [4.3, 8.5, 51.89], [1.24, 0.06, 51.86], [1.24, 2.1, 51.78], [4.31, 6.45, 51.79], [4.3, 4.37, 51.65], [1.24, 4.18, 51.65], [1.24, 7.53, 50.27], [4.31, 1.02, 50.28], [5.84, 4.28, 50.28], [2.77, 4.28, 50.28], [2.68, 2.23, 50.28], [2.89, 6.35, 50.3], [5.93, 2.23, 50.28], [5.72, 6.35, 50.3], [1.24, 4.17, 48.92], [4.31, 4.39, 48.92], [4.3, 6.45, 48.81], [1.24, 2.12, 48.81], [1.24, 0.06, 48.7], [4.3, 8.5, 48.7], [4.3, 3.18, 47.34], [1.24, 5.39, 47.33], [2.77, 8.61, 47.33], [5.84, 8.61, 47.33], [5.73, 6.56, 47.34], [5.95, 2.01, 47.33], [2.88, 6.56, 47.34], [2.66, 2.01, 47.33], [4.3, 8.5, 45.97], [1.24, 0.06, 45.96], [1.24, 2.12, 45.86], [4.3, 6.44, 45.86], [4.31, 4.39, 45.75], [1.24, 4.18, 45.75], [1.24, 7.5, 44.38], [4.31, 1.06, 44.38], [5.84, 4.29, 44.38], [2.77, 4.28, 44.38], [2.66, 2.23, 44.38], [2.88, 6.34, 44.38], [5.95, 2.23, 44.38], [5.73, 6.34, 44.38], [1.24, 4.17, 43.01], [4.31, 4.39, 43.01], [4.3, 6.45, 42.9], [1.24, 2.12, 42.9], [1.24, 0.06, 42.8], [4.3, 8.5, 42.79], [4.3, 3.18, 41.43], [1.24, 5.39, 41.42], [2.77, 8.61, 41.42], [5.84, 8.61, 41.42], [5.73, 6.56, 41.43], [5.95, 2.01, 41.42], [2.88, 6.56, 41.43], [2.66, 2.01, 41.42], [4.3, 8.5, 40.06], [1.24, 0.06, 40.05], [1.24, 2.12, 39.95], [4.3, 6.44, 39.95], [4.31, 4.39, 39.84], [1.24, 4.18, 39.84], [1.24, 7.5, 38.47], [4.31, 1.06, 38.47], [5.84, 4.29, 38.47], [2.77, 4.28, 38.47], [2.66, 2.23, 38.47], [2.88, 6.34, 38.47], [5.95, 2.23, 38.47], [5.73, 6.34, 38.47], [1.24, 4.17, 37.1], [4.31, 4.39, 37.1], [4.3, 6.45, 36.99], [1.24, 2.12, 36.99], [1.24, 0.06, 36.88], [4.3, 8.5, 36.88], [4.31, 3.18, 35.52], [1.24, 5.41, 35.51], [2.78, 8.61, 35.52], [5.83, 8.61, 35.52], [5.72, 6.56, 35.51], [5.95, 2.01, 35.54], [2.88, 6.56, 35.52], [2.67, 2.01, 35.55], [4.31, 8.5, 34.13], [1.24, 0.06, 34.18], [1.26, 2.12, 34.09], [4.3, 6.44, 33.99], [4.35, 4.4, 33.96], [1.26, 4.17, 33.98], [1.18, 7.38, 32.7], [4.36, 0.92, 32.47], [5.85, 4.25, 32.59], [2.83, 4.24, 32.62], [2.75, 2.15, 32.69], [2.82, 6.28, 32.6], [6.02, 2.2, 32.63], [5.74, 6.26, 32.61], [1.33, 4.0, 31.32], [4.3, 4.2, 31.24], [1.31, 1.96, 31.25]], "relaxed_positions_A": [[4.74, 4.58, 6.63], [1.37, 4.57, 6.64], [3.08, 2.36, 7.82], [6.12, 6.39, 7.79], [3.06, 4.47, 7.72], [3.06, 0.15, 7.74], [6.12, 2.63, 7.73], [3.05, 6.54, 8.23], [1.52, 0.3, 9.12], [4.56, 0.29, 9.15], [1.55, 4.19, 9.45], [4.59, 4.2, 9.45], [0.0, 6.52, 10.46], [3.06, 2.28, 10.72], [6.13, 0.09, 10.82], [6.13, 4.45, 10.89], [3.07, 6.55, 10.87], [6.13, 2.38, 11.23], [4.65, 4.77, 12.33], [1.49, 4.77, 12.33], [4.55, 8.41, 12.47], [1.58, 8.41, 12.47], [3.07, 2.17, 13.5], [0.0, 6.59, 13.91], [3.07, 4.42, 13.95], [3.07, 0.09, 13.95], [0.0, 2.25, 13.99], [3.07, 6.67, 14.4], [1.58, 0.43, 15.43], [4.55, 0.43, 15.43], [1.49, 4.06, 15.57], [4.65, 4.06, 15.57], [0.0, 6.48, 16.6], [3.07, 2.24, 17.01], [0.0, 0.07, 17.05], [0.0, 4.4, 17.05], [3.07, 6.56, 17.09], [6.13, 2.32, 17.5], [4.65, 4.74, 18.53], [1.49, 4.74, 18.53], [4.55, 8.37, 18.66], [1.58, 8.37, 18.66], [3.07, 2.13, 19.69], [0.0, 6.55, 20.1], [3.07, 4.38, 20.15], [3.07, 0.05, 20.15], [0.0, 2.21, 20.19], [3.07, 6.63, 20.6], [1.58, 0.39, 21.63], [4.55, 0.39, 21.63], [1.49, 4.03, 21.76], [4.65, 4.03, 21.76], [0.0, 6.44, 22.79], [3.07, 2.21, 23.2], [0.0, 0.04, 23.24], [0.0, 4.36, 23.24], [3.07, 6.52, 23.28], [6.13, 2.28, 23.7], [4.65, 4.7, 24.72], [1.49, 4.7, 24.72], [4.55, 8.34, 24.86], [1.58, 8.34, 24.86], [2.97, 2.07, 26.04], [6.12, 6.53, 26.28], [3.1, 4.41, 26.37], [3.08, 8.62, 26.37], [0.14, 2.16, 26.34], [3.24, 6.58, 26.89], [1.61, 0.19, 27.96], [4.73, 0.41, 27.74], [1.7, 4.19, 28.16], [4.8, 3.88, 27.74], [5.84, 6.55, 29.02], [3.32, 2.2, 29.18], [6.04, 8.59, 29.4], [6.11, 4.39, 29.38], [3.15, 6.54, 29.97], [0.07, 2.07, 29.68], [4.34, 0.12, 30.71], [1.33, 8.59, 31.09], [4.31, 6.56, 54.8], [1.24, 8.48, 54.45], [4.31, 8.46, 54.56], [4.31, 2.74, 52.71], [1.25, 5.63, 52.89], [2.75, 8.62, 53.28], [5.88, 8.62, 53.28], [5.72, 6.51, 53.27], [5.94, 1.94, 53.13], [2.91, 6.51, 53.27], [2.68, 1.94, 53.14], [4.31, 8.5, 51.88], [1.25, 0.06, 51.85], [1.25, 2.1, 51.77], [4.32, 6.45, 51.78], [4.31, 4.38, 51.64], [1.25, 4.18, 51.64], [1.25, 7.53, 50.26], [4.32, 1.02, 50.27], [5.85, 4.29, 50.26], [2.78, 4.28, 50.26], [2.69, 2.23, 50.27], [2.9, 6.35, 50.29], [5.94, 2.23, 50.27], [5.73, 6.35, 50.29], [1.25, 4.18, 48.91], [4.32, 4.39, 48.91], [4.31, 6.45, 48.8], [1.25, 2.12, 48.8], [1.25, 0.06, 48.69], [4.31, 8.51, 48.69], [4.31, 3.18, 47.32], [1.25, 5.39, 47.32], [2.78, 8.62, 47.32], [5.85, 8.61, 47.32], [5.74, 6.56, 47.32], [5.96, 2.01, 47.32], [2.89, 6.56, 47.32], [2.67, 2.01, 47.32], [4.31, 8.5, 45.96], [1.25, 0.07, 45.95], [1.25, 2.12, 45.85], [4.31, 6.45, 45.85], [4.32, 4.39, 45.74], [1.25, 4.18, 45.74], [1.25, 7.51, 44.37], [4.32, 1.06, 44.37], [5.85, 4.29, 44.37], [2.78, 4.28, 44.37], [2.67, 2.23, 44.37], [2.89, 6.34, 44.37], [5.96, 2.23, 44.37], [5.74, 6.34, 44.37], [1.25, 4.18, 43.0], [4.32, 4.39, 43.0], [4.31, 6.45, 42.89], [1.25, 2.12, 42.89], [1.25, 0.06, 42.78], [4.31, 8.51, 42.78], [4.31, 3.18, 41.41], [1.25, 5.39, 41.41], [2.78, 8.62, 41.41], [5.85, 8.61, 41.41], [5.74, 6.56, 41.41], [5.96, 2.01, 41.41], [2.89, 6.56, 41.41], [2.67, 2.01, 41.41], [4.31, 8.5, 40.05], [1.25, 0.07, 40.04], [1.25, 2.12, 39.94], [4.31, 6.45, 39.94], [4.32, 4.39, 39.83], [1.25, 4.18, 39.83], [1.25, 7.51, 38.46], [4.32, 1.06, 38.46], [5.85, 4.29, 38.46], [2.78, 4.28, 38.46], [2.67, 2.23, 38.46], [2.89, 6.34, 38.46], [5.96, 2.23, 38.46], [5.74, 6.34, 38.46], [1.25, 4.18, 37.09], [4.32, 4.39, 37.09], [4.31, 6.45, 36.98], [1.25, 2.12, 36.98], [1.25, 0.06, 36.87], [4.31, 8.51, 36.87], [4.32, 3.18, 35.52], [1.25, 5.41, 35.5], [2.79, 8.61, 35.51], [5.84, 8.61, 35.51], [5.73, 6.56, 35.5], [5.95, 2.01, 35.53], [2.89, 6.56, 35.5], [2.69, 2.01, 35.53], [4.32, 8.49, 34.13], [1.25, 0.07, 34.18], [1.26, 2.11, 34.08], [4.32, 6.44, 33.99], [4.36, 4.4, 33.95], [1.26, 4.16, 33.97], [1.2, 7.39, 32.72], [4.35, 0.92, 32.47], [5.86, 4.25, 32.58], [2.84, 4.24, 32.61], [2.77, 2.16, 32.68], [2.83, 6.27, 32.62], [6.02, 2.18, 32.61], [5.78, 6.24, 32.64], [1.34, 4.01, 31.31], [4.3, 4.17, 31.25], [1.3, 1.96, 31.23]], "largest_force_eV_per_A": 0.022}, "notes_on_the_results": {"warnings": ["BaBiO₃'s bare levels, and so the dipole, are those of its partly filled plane, and may be far from a real surface's. So may the line-up, where the crystals hardly bond.", "The slab of ZnRh₂O₄ carries a field, by which its levels are put 0.30 eV higher at the interface than in its middle. The values are less sure for that.", "Alone, the slab of ZnRh₂O₄ has states deep in its gap, as a face that isn't fully reconstructed does. Its bare levels, the dipole and the work may therefore be far from a real surface's, and so may the line-up where the crystals hardly bond.", "The joined cell has next to no gap in r²SCAN, so the offsets depend on how the states there are filled."]}, "run_times": ["structure search with the learned potential PET-MAD and D3 (192 atoms): 1,155 s on 16 vCPUs (AMD EPYC).", "r²SCAN+rVV10 potentials and edges of a bulk crystal in our DFT code, 2 runs (10 to 14 atoms): 6 to 10 s each on 16 vCPUs (AMD EPYC, Intel Xeon).", "HSE06 band edges of a bulk crystal in our DFT code, 2 runs (10 to 14 atoms): 16 to 31 s each on 16 vCPUs (AMD EPYC, Intel Xeon).", "r²SCAN+rVV10 relaxation of a slab in our DFT code, 7 runs (80 to 192 atoms): 56 to 1,777 s each on 16 vCPUs (AMD EPYC, Intel Xeon).", "r²SCAN+rVV10 single point of a slab in our DFT code, 3 runs (192 atoms): 320 to 642 s each on 60 vCPUs (Intel Xeon).", "r²SCAN+rVV10 single point of a slab in our DFT code, 4 runs (80 to 112 atoms): 113 to 120 s each on 16 vCPUs (AMD EPYC, Intel Xeon)."]}